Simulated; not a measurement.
{"property": "nucleation of a metal on a surface: a small cluster, flat against heaped", "metal": "Re", "atoms": 4, "substrate": "bare rutile TiO₂(110)", "series": ["Re clusters on bare rutile TiO₂(110), by the number of atoms", "Clusters of 4 atoms on bare rutile TiO₂(110), by the metal", "Clusters of 4 Re atoms, by the substrate"], "slab": "The slab was cut from the bulk crystal, with 3 trilayers, of which the lowest is held. Its back has split water, which stands in for the crystal below. Its cell has 126 atoms. Binding on this face swings with the number of layers. The slab's highest filled level lies in its lower half, about 0.3 eV inside the upper half's gap.", "method": "Plane-wave PAW DFT, with a dipole correction, a 2×2 k-mesh and 0.03 eV of Gaussian smearing, from which the energies are extrapolated to none. r²SCAN+rVV10 (cutoff 570 eV) chose the structures. PBEsol (510 eV) and rev-vdW-DF2 (510 eV) relaxed those again wherever they give a value, with no wider search. All are on r²SCAN+rVV10's lattice. HSE06+D3(BJ) (510 eV) gives single points on r²SCAN+rVV10's structures. In the DFT code each final energy had a search for lower electronic states with collinear spins, which doesn't try every magnetic order. There is no spin–orbit, zero-point or thermal term, and no vibrations were calculated. The free atom is in each method's lowest state, which needn't be the real atom's.", "search": "The learned potentials PET-MAD-S v1.6.0 and PET-OMat-S v1.0.0 (with D3) and a third one relaxed 450 random, grown and altered starts, and any that split or came within 4.3 Å of its periodic image was dropped. r²SCAN+rVV10 at 450 eV on a 1×1 k-mesh shifted off Γ began to relax 21 of their low structures, and went on with 6, of which 4 had the full settings. A potential also chose some of the relaxations' steps, but every structure here ends on DFT's own forces (at most 0.06 eV/Å, or 0.08 in the other relaxed methods).", "definitions": "A cluster is heaped if an atom sits on top of others, or stands over 1.2 Å above one and clearly further from the slab, so an upright one counts. Any other is called flat, and can be tilted, puckered or even three-dimensional. Either may be a saddle. One under which a bond of the slab has parted counts apart, as reacted. Reactions, alloying and defects weren't searched for. But for their difference, the energies are of the lower of flat and heaped, and a positive binding is a gain.", "known_errors": "This method missed our own marks against measurements. In r²SCAN+rVV10, dimers' binding on metals had a median error of 47% (0.09 eV; always guessing the measured median gives 34%), too strong in 6 of 14, with the right sign in 10 of 11 changes over 0.1 eV. Lone atoms' binding, nearly all on metals, had a median error of 26% (0.53 eV; always guessing the measured median gives 15%), too strong in 21 of 26, with the right sign in 48 of 62 changes over 0.1 eV. Whether the flat cluster of six is the lower gave the observed wetting in 50 of 59 pairs, and wrongly said 'wets' in 9 and 'does not wet' in 0, while guessing that metals alone are wetted gets 50. No nitride, silica or passivated face was among these. A search of twice the effort from another seed, on 25 random pairs of this sort, ended over 0.1 eV lower for 8 of 129 structures and as much higher for 1 (by at most 1.2 eV, or 11% of that one's binding against free atoms). It found 6 forms that the first hadn't, and missed 3. With a denser mesh (and a metal one layer thicker) or a wider sheet, the binding per atom of 12 clusters of four against free atoms moved by at most 0.09 eV (2%). Heaped less flat moved by at most 0.11 eV (10% of its mean size), but for one case whose new search missed the lowest heap, by 2.0 eV.", "doubts": ["Some of these results are doubtful; see the notes after them."], "energies_eV": {"heaped less flat, for the whole cluster (positive if flat is lower)": {"r²SCAN+rVV10": -0.17, "PBEsol": -0.18, "rev-vdW-DF2": -0.02, "HSE06+D3(BJ)": 0.14}, "binding per atom, against lone adatoms": {"r²SCAN+rVV10": 2.25, "PBEsol": 2.2, "rev-vdW-DF2": 2.01, "HSE06+D3(BJ)": 2.57}, "binding of the last atom, against a lone adatom": {"r²SCAN+rVV10": 3.12, "PBEsol": 3.04, "rev-vdW-DF2": 2.72}, "energy per atom over the bulk metal": {"r²SCAN+rVV10": 2.97, "PBEsol": 2.98, "rev-vdW-DF2": 2.86}, "binding per atom, against free atoms": {"r²SCAN+rVV10": 4.99, "PBEsol": 5.81, "rev-vdW-DF2": 5.22, "HSE06+D3(BJ)": 4.44}, "binding against two clusters, of 2 and 2 atoms": {"r²SCAN+rVV10": 2.68, "PBEsol": 2.61, "rev-vdW-DF2": 2.65, "HSE06+D3(BJ)": 2.53}}, "agreement_on_the_sign": {"heaped less flat, for the whole cluster (positive if flat is lower)": "the methods disagree", "binding per atom, against lone adatoms": "all 4 methods agree"}, "reacted_over_the_lowest_intact_in_r²SCAN+rVV10_eV": -0.11, "structures_in_r²SCAN+rVV10": {"surface_cell_ang": [[10.97, 0.0], [3.31, 10.46]], "flat": {"shape": "planar", "raised_atoms": 0, "distances_between_neighbours_ang": [2.27, 2.33, 2.38, 2.41, 2.88], "each_atom's_nearest_in_the_slab_ang": ["O 1.96", "O 2.07, O 2.09", "O 2.05", "O 2.14, O 2.28, Ti 2.44"], "heights_over_the_clean_slab's_highest_atom_but_H_ang": [1.06, 0.76, 1.0, 0.87], "largest_move_of_a_slab_atom_but_H_ang": 0.63, "bader_charge_e": 1.73, "atoms'_Hirshfeld_moments_muB": [0.1, 0.7, 0.1, -0.1], "moment_of_the_cell_muB": 0.8, "work_function_eV": 4.74, "binding_within_the_cluster_lifted_off_and_frozen_eV": 11.37, "binding_of_that_frozen_cluster_to_the_slab_eV": 8.44, "distance_to_its_periodic_image_ang": 7.3, "atoms_from_its_middle_ang": ["Re 0.08 -1.41 0.14", "Re -0.07 1.45 -0.16", "Re 1.85 0.01 0.08", "Re -1.86 -0.04 -0.05"], "nearest_slab_atoms_ang": ["O 0.70 -3.00 -0.83", "O 3.16 -1.25 -0.88", "O -0.36 3.39 -0.80", "O -0.40 1.33 -2.22", "O -2.98 -0.65 -1.76", "O -2.81 1.83 -0.94", "Ti -0.90 -0.71 -2.19", "Ti 1.56 1.00 -2.30", "O 3.48 1.05 -2.16", "O 1.01 -0.84 -2.67", "Ti -1.79 2.84 -2.25", "O -1.48 -2.61 -2.26", "O 1.94 3.00 -2.10", "Ti -4.18 1.15 -2.03", "Ti 2.10 -2.34 -2.34"]}, "heaped": {"shape": "three-dimensional", "raised_atoms": 1, "distances_between_neighbours_ang": [2.29, 2.35, 2.38, 2.52, 2.77, 2.85], "each_atom's_nearest_in_the_slab_ang": ["O 2.01", "Ti 3.93", "O 2.15, O 2.19, O 2.21", "O 2.02, O 2.21"], "heights_over_the_clean_slab's_highest_atom_but_H_ang": [0.84, 2.36, 0.55, 0.56], "largest_move_of_a_slab_atom_but_H_ang": 0.56, "bader_charge_e": 1.79, "atoms'_Hirshfeld_moments_muB": [1.0, -0.2, 0.7, 1.1], "moment_of_the_cell_muB": 2.7, "work_function_eV": 3.96, "binding_within_the_cluster_lifted_off_and_frozen_eV": 10.32, "binding_of_that_frozen_cluster_to_the_slab_eV": 9.65, "distance_to_its_periodic_image_ang": 8.5, "atoms_from_its_middle_ang": ["Re 0.54 1.49 -0.24", "Re 0.03 -0.23 1.29", "Re 0.92 -1.31 -0.53", "Re -1.49 0.05 -0.52"], "nearest_slab_atoms_ang": ["O -0.51 3.00 -1.05", "O -2.94 1.36 -1.06", "O 2.90 -1.90 -1.12", "O 0.94 -1.39 -2.72", "O 0.72 -3.43 -1.12", "O -0.82 0.63 -2.54", "O 1.83 2.48 -1.93", "O -3.05 -1.10 -2.03", "Ti -0.99 -1.44 -2.42", "Ti 1.32 0.50 -2.36", "Ti 2.09 -3.03 -2.59", "Ti -1.83 2.28 -2.49", "Ti -4.29 0.52 -2.16", "Ti 0.60 4.15 -2.15"]}, "reacted": {"shape": "three-dimensional", "distances_between_neighbours_ang": [2.3, 2.3, 2.32, 2.32, 2.79], "each_atom's_nearest_in_the_slab_ang": ["O 1.89", "O 1.92", "O 2.27, O 2.27", "O 1.89"], "heights_over_the_clean_slab's_highest_atom_but_H_ang": [1.4, 0.7, 0.58, 1.39], "slab_bonds_parted": {"O–Ti": 2}, "largest_move_of_a_slab_atom_but_H_ang": 3.35, "bader_charge_e": 1.66, "atoms'_Hirshfeld_moments_muB": [0.0, 0.0, -0.6, 0.0], "moment_of_the_cell_muB": -1.1, "work_function_eV": 4.33, "distance_to_its_periodic_image_ang": 8.5, "atoms_from_its_middle_ang": ["Re -1.35 -1.00 0.38", "Re -0.83 1.13 -0.31", "Re 0.82 -1.12 -0.44", "Re 1.36 0.98 0.38"], "nearest_slab_atoms_ang": ["O 2.49 1.86 -0.87", "O -2.53 -1.81 -0.87", "O -1.96 2.68 -0.26", "O 0.02 -2.43 -2.11", "O 2.31 -0.75 -2.11", "O -2.42 0.81 -2.14", "O -0.05 2.56 -2.14", "Ti -1.22 -0.81 -2.26", "Ti 1.14 0.92 -2.26", "Ti -2.13 2.91 -2.06", "Ti 2.02 -2.76 -2.45"]}}, "states_in_HSE06+D3(BJ)": {"flat": {"moment_of_the_cell_muB": 1.0, "work_function_eV": 4.42}, "heaped": {"moment_of_the_cell_muB": 2.5, "work_function_eV": 3.55}, "clean slab": {"band_edges_from_the_vacuum_on_a_2x2_mesh_through_Gamma_eV": [-8.27, -4.88]}, "D3's_part_of_heaped_less_flat_which_can_jump_with_coordination_eV": 0.51}, "lone_adatom": {"binding_against_the_free_atom_eV": {"r²SCAN+rVV10": 2.75, "PBEsol": 3.61, "rev-vdW-DF2": 3.21, "HSE06+D3(BJ)": 1.87}, "in_r²SCAN+rVV10": {"each_atom's_nearest_in_the_slab_ang": ["O 1.77, O 1.78"], "heights_over_the_clean_slab's_highest_atom_but_H_ang": [0.85], "largest_move_of_a_slab_atom_but_H_ang": 0.51, "bader_charge_e": 1.19, "atoms'_Hirshfeld_moments_muB": [1.0], "moment_of_the_cell_muB": 0.6, "work_function_eV": 4.7}}, "free_atom's_unpaired_electrons": {"r²SCAN+rVV10": 5.0, "PBEsol": 5.0, "rev-vdW-DF2": 5.0, "HSE06+D3(BJ)": 5.0}, "bulk_metal_cohesive_energy_eV": {"r²SCAN+rVV10": 7.96, "PBEsol": 8.79, "rev-vdW-DF2": 8.08}, "clean_slab_in_r²SCAN+rVV10": {"band_edges_from_the_vacuum_on_a_2x2_mesh_through_Gamma_eV": [-7.53, -5.3]}, "other_runs": "Those of the lone adatom, the clean slab and the other references are in this pair's record of two atoms, and each smaller cluster's in its own.", "notes_on_the_results": {"doubts": ["With 1 and 4 Re a reacted structure lies lower in r²SCAN+rVV10, so the intact ones that the energies use are only metastable.", "The program questioned the state or energy of the lone adatom in HSE06+D3(BJ) (changed_filling, gap_may_close), the flat cluster in HSE06+D3(BJ) (excitonic_instability) and the heaped cluster in HSE06+D3(BJ) (excitonic_instability)."]}, "run_times": ["relaxations with a learned potential, and not DFT, 5 runs (130 atoms): 2 to 22 s each on one shared H100.", "search for a cluster's structures on the learned potential PET-MAD-S v1.6.0 (130 atoms): 819 s on 8 vCPUs (AMD EPYC).", "search for a cluster's structures on the learned potential PET-OMat-S v1.0.0 (130 atoms): 914 s on 8 vCPUs (AMD EPYC).", "r²SCAN+rVV10 points of a first look at a cluster, in the DFT code, 12 runs (130 atoms): 19 to 29 s each on one H100.", "r²SCAN+rVV10 points of a first look at a cluster (first steps chosen on PET-MAD-S v1.6.0, corrected to them), in the DFT code, 5 runs (130 atoms): 31 to 73 s each on one H100.", "r²SCAN+rVV10 points of a first look at a cluster (first steps chosen on PET-OMat-S v1.0.0, corrected to them), in the DFT code, 4 runs (130 atoms): 28 to 36 s each on one H100.", "r²SCAN+rVV10 points that relax a cluster (first steps chosen on PET-MAD-S v1.6.0, corrected to them), in the DFT code, 4 runs (130 atoms): 30 to 43 s each on one H100.", "r²SCAN+rVV10 points that relax a cluster, in the DFT code, 2 runs (130 atoms): 28 to 34 s each on one H100.", "r²SCAN+rVV10 points that relax a cluster, with the search for lower states (first steps chosen on PET-MAD-S v1.6.0, corrected to them), in the DFT code, 3 runs (130 atoms): 51 to 80 s each on one H100.", "r²SCAN+rVV10 points that relax a cluster, with the search for lower states, in the DFT code (130 atoms): 54 s on one H100.", "PBEsol points that relax a cluster, with the search for lower states (first steps chosen on PET-MAD-S v1.6.0, corrected to them), in the DFT code, 2 runs (130 atoms): 55 to 79 s each on one H100.", "rev-vdW-DF2 points that relax a cluster, with the search for lower states (first steps chosen on PET-MAD-S v1.6.0, corrected to them), in the DFT code, 2 runs (130 atoms): 64 to 84 s each on one H100.", "HSE06+D3(BJ) single point of a cluster on its slab, with the search for lower states, in the DFT code, 2 runs (130 atoms): 183 to 335 s each on one H100.", "r²SCAN+rVV10 single points of a cluster lifted off its slab, with the search for lower states, in the DFT code, 2 runs (4 atoms): 29 to 35 s each on one H100."]}